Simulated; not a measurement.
{"formula": "Sc4PBr6", "space_group": "Pbam", "property": "orbital make-up of the electronic states", "method": {"name": "r²SCAN+rVV10, with Löwdin's projections of the states", "program": "our DFT code", "known_error": "In our tests on 61 crystals, our DFT code and VASP agreed within 0.05 eV on a centre and 1 point on a share nine times in ten, but another choice of orbitals often changes a share by 10 to 60% of itself, and typically moves a centre by 0.1 eV, or by 0.3 for an early metal's d and 0.7 for a metal's p."}, "notes": ["Our DFT code projects the states on free atoms' orbitals, made orthogonal by Löwdin's method, and our own script averages over energy, so counts and shares are approximate.", "A shell's centre is the mean energy of the middle 80% of its filled states, over all its element's atoms, and its marks are the means around their 10% and 90% points. Its count includes its share of the bonds, so a formally empty shell has one too.", "Energies are from the Fermi level, and states are counted down to −17 eV. A shell may have gaps between its marks, so its centre is a mean and needn't be a level. Weight in a distant band can pull a mark far out, and the centre too.", "Densities of states are of both spins, and are converged to about 5%, except beside narrow peaks and in dips. Those at the Fermi level are averaged over about 0.1 eV, so beside a steep edge they take in its tail.", "The rest of the states lies in shells that aren't named, such as most elements' outer s, or in no orbital, as between the atoms. Most metals' empty p shells aren't projected on, so their neighbours' counts and shares take in part of that weight.", "The d shell of Sc is wide enough to take in part of the neighbours' states, so its weight in the filled states and at the Fermi level can be too high.", "These states are calculated without spin–orbit coupling, which would split Br 4p."], "values": {"filled_shells": {"Sc 3d": {"electrons_per_atom": 1.8, "centre_eV": -3.19, "lower_mark_eV": -7.1, "upper_mark_eV": -0.2}, "P 3p": {"electrons_per_atom": 4.0, "centre_eV": -3.85, "lower_mark_eV": -5.8, "upper_mark_eV": -3.2}, "Br 4p": {"electrons_per_atom": 5.4, "centre_eV": -5.1, "lower_mark_eV": -6.3, "upper_mark_eV": -3.8}}, "states_at_the_fermi_level_per_eV_per_atom": 0.23, "mean_states_per_eV_per_atom_in_ranges_from_the_fermi_level": {"−1.5 to 0 eV": 0.18, "−0.3 to 0 eV": 0.32, "0 to 0.3 eV": 0.3, "0 to 1.5 eV": 0.55}, "shares_at_the_fermi_level_percent": {"Sc 3d": 88, "Br 4p": 6, "P 3p": 1, "the rest": 5}, "states_at_the_fermi_level_per_eV_per_atom_of_its_element": {"Sc 3d": 0.57, "P 3p": 0.017, "Br 4p": 0.024}}, "structure": {"cell": {"a": 12.361, "b": 12.998, "c": 3.776}, "sites": [["Sc", "4g", 0.1233, 0.1515, 0], ["Sc", "4h", 0.1096, 0.9193, 0.5], ["P", "2a", 0, 0, 0], ["Br", "4g", 0.2433, 0.8273, 0], ["Br", "4h", 0.0114, 0.2586, 0.5], ["Br", "4h", 0.2396, 0.5764, 0.5]], "relaxed_in": "r²SCAN+rVV10", "starting_structure": "a guess, made by putting other elements into another crystal's structure, and relaxing or resizing it with learned potentials"}, "ground_state": {"method": "r²SCAN+rVV10", "program": "our DFT code", "energy_above_hull_meV_per_atom": 0, "magnetic_order": "none"}, "notes_on_the_results": {"notes": ["Within 1.5 eV of the Fermi level the density of states, per eV and atom and averaged over about 0.1 eV, is highest (1.73) at +1.45 eV. Unaveraged, it is under 0.002, as in a gap or a very light band, from about −2.72 to −0.77 eV."]}, "run_times": {"this_property": ["Our DFT code, r²SCAN+rVV10 single point with density of states (22 atoms, 90 k-points, 510-point k-mesh for the density of states): 92 s on 16 vCPUs (Intel Xeon)."]}}